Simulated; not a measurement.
{"reaction": "Ta((CH3)3CN)(N(CH3)2)3 + SiH2Cl2 → TaH((CH3)3CN)(N(CH3)2)2 + SiHCl2N(CH3)2", "what": "Exchange of ligands in the gas: N(CH3)2 on Ta changes places with H on the Si of SiH2Cl2.", "abbreviations": {"(CH3)3CN": "tert-butylimido, bound by N"}, "about": "One reaction of two uncharged molecules in the gas. The first is a precursor for atomic layer or chemical vapour deposition, a fragment of one or the product of its earlier exchanges, and the other a co-reactant, etchant, by-product or radical that it may meet. Such reactions run where doses overlap, and are only analogues of those on a surface. The reaction was listed by rule, so the same pair may react faster in another way, and its molecules may never have been made. Each is taken as a monomer, though some, such as BH3 and many of Al's, dimerise. Formulas show which atoms are joined, and no multiple bonds.", "method": {"program": "PySCF 2.15.1, in Gaussian basis sets with density fitting. Elements beyond Kr have scalar-relativistic core potentials, and lighter ones no relativity.", "search": "The learned potential OrbMol-v2 searched each molecule's shapes, conformers and spins. It sought the path from random guesses with the bonds half made, and by drawing the free molecules together, and followed each saddle down on both sides. Isomers of one complex are taken to interconvert freely.", "structures": "The lowest few forms of each molecule and the lowest path's saddles were relaxed in ωB97X-D3(BJ), in def2-TZVP with def2-SVP on C and H. So were that path's intermediates, and the reactants' complex and the deepest one where the potential binds them by over 34 kJ/mol, in one whole spin. That functional also gave the harmonic vibrations (by finite differences), the dipoles, the Mayer bond orders and the Hirshfeld charges, whose free atoms are spherical, spin-restricted Hartree–Fock ones.", "energies": "Single points on those structures in def2-TZVPD, with no counterpoise correction. ωB97M-V is the main method, and each molecule has the spin that is lowest in it. Open shells are unrestricted, and so is a singlet saddle, pair's complex or molecule with a partly filled d shell, where ωB97X-D3(BJ) finds that lower. Those states were tested for stability only in that functional, from which the others start. The d⁰ molecules of Cr, Ru and Os were tested too, unless a doubt says otherwise, but are taken as open shells only where all four functionals prefer that by 8 kJ/mol or more, since exact exchange favours it. Other singlet molecules are restricted and untested. r²SCAN has no exact exchange, and usually puts barriers too low. Spin–orbit coupling is left out, but for the levels of free O, OH and halogen atoms, which are from separate first-order PBE0 runs in our DFT code.", "thermal_terms": "Ideal gases at 1 bar, of rigid rotors with unscaled harmonic vibrations, each in one conformer. The entropy of modes under about 100 cm⁻¹ is damped by Grimme's formula. All the methods share these terms.", "rates": "Transition-state theory from the free reactants over each saddle, with Eckart's tunnelling. That is in series with their meeting, as hard spheres 5 Å across, and with the products' parting, by detailed balance with such a meeting (or for a single product, with its falling apart at kT/h). They're forward rates, in the limit of high pressure, with any complex in a steady state. An error of 10 kJ/mol changes one eightfold at 300 °C. The shared entropies' error can be tenfold too, and isn't in the spread."}, "known_errors": ["Against measurements on small molecules, ωB97M-V missed three of our five marks. Its reaction enthalpies are off by 7 kJ/mol on average (8%) in 27 cases with no transition metal, which passed, and by 20 (24%) in 14 with one, which missed. Its 16 rates of abstraction are off threefold on average, which passed. Its 12 other rates are off twentyfold, and their changes between like cases by 106%, which missed. The worst are its only two of transition metals: Ti(NMe2)4 with NH3 is ten million times too slow, for no known reason, and Fe(CO)4 with H2, which changes spin, 20,000 times too fast. Its 20 activation energies are off by 7 kJ/mol (42%), which missed. In that order CCSD(T), which lacks that Ti case, is off by 6%, 16%, elevenfold, eightfold and 21%. Four more cases have no calculated rate. Nearly all the rates are of silanes and germanes, and none is of Mo, W, Ru, Rh or Ir, nor of an exchange between centres, a silylation, an addition to an oxo or a transfer of O.", "In 47 random cases with a rate, most of them small, a separate search from other random starts gave one over ten times higher in 1 (2%), by 300,000 times, and over ten times lower in 2.", "DFT refines only the potential's lowest saddle for a stage, unless that fails. "], "molecules": {"Ta((CH3)3CN)(N(CH3)2)3": {"spin": "singlet", "reacting_bonds": ["Ta–N 2.00 Å, order 1.06"], "charges_e": ["Ta +0.67"], "dipole_D": 1.52, "symmetry_number": 3}, "SiH2Cl2": {"spin": "singlet", "reacting_bonds": ["Si–H 1.47 Å, order 0.94"], "charges_e": ["Si +0.35"], "dipole_D": 1.23, "symmetry_number": 2}, "TaH((CH3)3CN)(N(CH3)2)2": {"spin": "singlet", "reacting_bonds": ["Ta–H 1.82 Å, order 0.98"], "charges_e": ["Ta +0.59"], "dipole_D": 2.71, "symmetry_number": 1}, "SiHCl2N(CH3)2": {"spin": "singlet", "reacting_bonds": ["Si–N 1.69 Å, order 1.24"], "charges_e": ["Si +0.37"], "dipole_D": 2.58, "symmetry_number": 1}}, "reaction_enthalpy_at_298_K_kJ_mol": {"ωB97M-V": 10.8, "PW6B95-D3(BJ)": 17.6, "PBE0-D3(BJ)": 14.9, "r²SCAN-D4": 17.4, "range": "6.8 kJ/mol, 45% of their mean size", "signs": "agree"}, "of_which_zero_point_kJ_mol": -0.8, "reaction_entropy_at_298_K_J_mol_K": 34.6, "ωB97M-V_reaction_free_energy_at_1_bar_kJ_mol": {"100 °C": -2.1, "200 °C": -5.5, "300 °C": -9.0, "400 °C": -12.4}, "paths": [{"whole_spin": "singlet", "tries": 272, "path": "The lowest found. A lower one may exist.", "stages": [{"saddle_between": "the reactants' complex and the products' complex, by descents in DFT", "imaginary_mode_cm-1": "147i", "enthalpy_over_the_free_reactants_at_298_K_kJ_mol": {"ωB97M-V": 19.7, "PW6B95-D3(BJ)": 16.2, "PBE0-D3(BJ)": 20.8, "r²SCAN-D4": 25.2, "range": "9.0 kJ/mol, 44% of their mean size", "signs": "agree"}, "of_which_zero_point_kJ_mol": 5.7, "entropy_at_298_K_J_mol_K": -192.9, "parting": ["Ta–N 2.10 Å, order 0.71", "Si–H 1.48 Å, order 0.86"], "forming": ["Ta–H 2.62 Å, order 0.07", "Si–N 2.55 Å, order 0.22"], "charge_on_the_first_reactants_atoms_e": 0.07, "structure_Å": "Ta 0.00 0.00 0.00; C 3.06 0.03 -2.63; H 3.88 -0.36 -3.25; H 2.36 0.59 -3.27; H 3.48 0.74 -1.89; C 2.33 -1.11 -1.91; C 1.74 -2.09 -2.93; H 1.07 -1.57 -3.63; H 2.54 -2.57 -3.52; H 1.17 -2.88 -2.43; C 3.30 -1.85 -0.98; H 4.14 -2.29 -1.55; H 2.78 -2.67 -0.45; H 3.71 -1.17 -0.22; N 1.26 -0.56 -1.10; C -2.81 0.84 -0.17; H -3.07 -0.23 -0.09; H -3.66 1.34 -0.66; H -2.75 1.26 0.86; N -1.58 1.02 -0.94; C -1.37 2.43 -1.26; H -1.45 3.07 -0.35; H -2.12 2.78 -1.99; H -0.38 2.58 -1.69; C -0.42 -2.99 0.68; H -1.38 -3.55 0.57; H 0.14 -3.09 -0.25; H 0.15 -3.49 1.49; N -0.67 -1.60 0.99; C -1.41 -1.42 2.22; H -1.57 -0.35 2.45; H -0.88 -1.86 3.08; H -2.41 -1.89 2.16; C 0.06 2.00 2.16; H 0.16 3.09 2.04; H 0.33 1.74 3.21; H -1.00 1.75 2.02; N 0.90 1.29 1.20; C 2.30 1.64 1.32; H 2.89 1.09 0.57; H 2.69 1.40 2.32; H 2.45 2.73 1.15; Cl -3.70 0.10 -3.08; Si -1.75 -0.56 -2.94; H -1.45 -1.34 -1.72; H -1.74 -1.61 -3.99; Cl -0.46 0.78 -3.80"}], "lowest_complexes_found": [{"what": "an intermediate with both the old and the new bonds, off the path that was found", "enthalpy_over_the_free_reactants_at_298_K_kJ_mol": {"ωB97M-V": -33.3, "PW6B95-D3(BJ)": -40.8, "PBE0-D3(BJ)": -35.4, "r²SCAN-D4": -28.2, "range": "12.6 kJ/mol, 37% of their mean size", "signs": "agree"}, "entropy_at_298_K_J_mol_K": -207.2, "parting": ["Ta–N 2.36 Å, order 0.31", "Si–H 1.68 Å, order 0.53"], "forming": ["Ta–H 1.94 Å, order 0.42", "Si–N 1.78 Å, order 0.94"], "other_bonds_between_the_two": ["Ta–Si 2.91 Å, order 0.21", "Ta–Cl 2.98 Å, order 0.23"], "charge_on_the_first_reactants_atoms_e": 0.11}, {"what": "the reactants' complex", "enthalpy_over_the_free_reactants_at_298_K_kJ_mol": {"ωB97M-V": -40.0, "PW6B95-D3(BJ)": -41.6, "PBE0-D3(BJ)": -38.7, "r²SCAN-D4": -32.7, "range": "8.9 kJ/mol, 23% of their mean size", "signs": "agree"}, "entropy_at_298_K_J_mol_K": -196.3, "parting": ["Ta–N 2.19 Å, order 0.55", "Si–H 1.48 Å, order 0.92"], "forming": ["Ta–H 3.38 Å, order 0.03", "Si–N 1.97 Å, order 0.66"], "other_bonds_between_the_two": ["Ta–Cl 2.82 Å, order 0.33"], "charge_on_the_first_reactants_atoms_e": 0.2}]}], "rates": {"°C": [100, 200, 300, 400], "log10_rate_constant_cm3_per_molecule_and_s": {"ωB97M-V": [-19.3, -18.6, -18.1, -17.7], "PW6B95-D3(BJ)": [-18.8, -18.2, -17.8, -17.5], "PBE0-D3(BJ)": [-19.5, -18.7, -18.2, -17.8], "r²SCAN-D4": [-20.1, -19.2, -18.6, -18.2], "range": [1.3, 1.0, 0.8, 0.7]}, "ωB97M-V_log10_chance_per_collision": [-9.7, -9.0, -8.6, -8.3], "ωB97M-V_limited_at_300_°C_by": "a saddle", "ωB97M-V_tunnelling_factor_at_the_highest_saddle": [1.0, 1.0, 1.0, 1.0]}, "run_times": ["search over shapes, conformers and spins, with the learned potential OrbMol-v2, 2 runs (34 to 42 atoms): 93 to 234 s each on 16 vCPUs (AMD EPYC, Intel Xeon).", "ωB97X-D3(BJ) relaxations and vibrations, and single points in four functionals, in PySCF (42 atoms): 6,239 s on 32 vCPUs (AMD EPYC).", "search over shapes, conformers and spins, with the learned potential OrbMol-v2, 2 runs (5 to 13 atoms): 13 to 41 s each on 4 vCPUs (AMD EPYC, Intel Xeon).", "ωB97X-D3(BJ) relaxations and vibrations, and single points in four functionals, in PySCF (5 atoms): 66 s on 4 vCPUs (AMD EPYC).", "ωB97X-D3(BJ) relaxations and vibrations, and single points in four functionals, in PySCF (34 atoms): 4,123 s on 16 vCPUs (AMD EPYC).", "ωB97X-D3(BJ) relaxations and vibrations, and single points in four functionals, in PySCF (13 atoms): 330 s on 8 vCPUs (AMD EPYC).", "search for a reaction's path, with the learned potential OrbMol-v2 (47 atoms): 5,334 s on 16 vCPUs (AMD EPYC).", "ωB97X-D3(BJ) saddle search and vibrations, and single points in four functionals, in PySCF (47 atoms): 48,997 s on 32 vCPUs (AMD EPYC).", "ωB97X-D3(BJ) single points along a path, in PySCF (47 atoms): 3,342 s on 32 vCPUs (AMD EPYC).", "ωB97X-D3(BJ) relaxation of a complex, its vibrations, and single points in four functionals, in PySCF, 2 runs (47 atoms): 19,872 to 28,196 s each on 32 vCPUs (AMD EPYC).", "search for a reaction's path, with the learned potential OrbMol-v2 (47 atoms): 3,413 s on 32 vCPUs (AMD EPYC)."]}